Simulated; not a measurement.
{"material": "P-3m1 SrMg₂As₂(0001) on R-3m GaGeTe(0001)", "family": "junctions of semiconductors and insulators", "design": {"substrate": "GaGeTe", "film": "SrMg2As2", "fit": 1}, "method": "One abrupt interface between two stoichiometric slabs in vacuum, at 0 K, with the film strained to the substrate. Indices are on the axes of each space group's standard setting. Each crystal was relaxed beforehand in r²SCAN+rVV10 in VASP. The learned potential PET-MAD ranked its faces and endings, and with D3 chose the arrangement, and but for magnetic metals and some other magnets set the film's thinning and inner displacements and each slab's far face, which DFT holds as they are. r²SCAN+rVV10 in our DFT code (PAW, 480 eV, dipole correction) relaxed up to 6 Å on each side of the interface, and the same atoms of each slab alone, for up to three pairs of endings. The values are those of the pair with the highest work of separation less the cost of its two cuts, which is the potential's less what the bare slabs gain in DFT. Band edges are those of the unstrained bulk crystals in HSE06, plus any spin–orbit shift from r²SCAN in VASP, lined up by the atoms' potentials in each slab's middle, and followed to the interface along any field there.", "check_against_measurements": {"summary": "The valence offsets were compared with published measurements on 103 pairs, whatever face was measured, and the conduction offsets on 40, many of them derived from measured gaps. They were 0.91 and 0.93 eV off (root mean square). Half of the valence offsets were within 0.38 eV, but 19 missed by over 1 eV, and the worst by 3.9 eV. Sorted afterwards, those with a face that is said to be made neutral by a partly filled plane, or with a warning of a field, did no better than predicting no change, and those with a gap of over 6 eV were about 1.2 eV off. The work and the dipole are unchecked. About a fifth of the library was added after this comparison: most of its magnets, ordered alloys and semimetals, every crystal of over 24 atoms, and those with Pr, Nd or a noble gas.", "properties": {"valence offset": {"bar": "missed, with a mean error in a change of 0.92 eV, against a bar of 0.35 and 1.76 for predicting no change", "least_change_taken_as_resolved": "0.95 eV"}, "conduction offset": {"bar": "missed, with a mean error in a change of 0.70 eV, against a bar of 0.35 and 1.42 for predicting no change", "least_change_taken_as_resolved": "0.95 eV"}}}, "known_limit": "Our DFT code often warns that a k-mesh, which is shifted off Γ, lacks the crystal's symmetry. For 107 bulk crystals with that warning, the HSE06 gaps were within 0.1 eV of VASP's. Its effect on the slabs is untested.", "warnings": ["Spin–orbit coupling may close or invert GaGeTe's gap, which these edges don't allow for, so they may be out by a few tenths of an eV.", "Nothing tests how far the two crystals would react in time, or whether this interface could be grown. Other faces, endings or oxygen contents can give very different values."], "substrate": {"formula": "GaGeTe", "space_group": "R-3m", "lattice_lengths_A": [4.054, 4.054, 35.182], "face": "(0001)", "cells_in_the_ending": 1, "outer_planes_before_relaxing": "Te, Ga at 1.3 Å", "on_the_relaxed_bare_face": "each element's outermost atom lies at a depth of 0.0 Å for Te, 1.3 Å for Ga and 3.7 Å for Ge", "hse06_gap_eV": 0.8, "r2scan_rvv10_gap_without_spin_orbit_coupling_eV": 0.51, "spin_orbit_coupling_included": true, "bare_ionisation_energy_eV": 4.62, "bare_electron_affinity_eV": 3.82}, "film": {"formula": "SrMg2As2", "space_group": "P-3m1", "lattice_lengths_A": [4.402, 4.402, 7.389], "face": "(0001)", "cells_in_the_ending": 1, "outer_planes_before_relaxing": "Mg, As at 0.8 Å, Sr at 2.7 Å", "on_the_relaxed_bare_face": "each element's outermost atom lies at a depth of 0.0 Å for Mg, 0.5 Å for As and 2.5 Å for Sr", "note": "The lattice lengths are the unstrained crystal's, and the bare levels the strained film's.", "hse06_gap_eV": 1.86, "r2scan_rvv10_gap_without_spin_orbit_coupling_eV": 1.7, "spin_orbit_coupling_included": true, "bare_ionisation_energy_eV": 4.56, "bare_electron_affinity_eV": 2.7}, "fit": "7 cells of SrMg₂As₂(0001) on 9 of GaGeTe(0001), with [41-50] along [1-210], in 128.1 Å² and 213 atoms; the film is strained by +4.4% and +4.4% in the plane and −2.4% along its normal", "values": {"valence_offset_eV": 0.2, "conduction_offset_eV": 1.25, "work_of_separation_J_per_m2": 0.28, "shortest_distance_across_A": 3.1, "interface_dipole_eV": 0.13, "alignment": "staggered (type II), with the lower conduction edge in GaGeTe and the higher valence edge in SrMg₂As₂"}, "standard_errors": {}, "definitions": {"valence_offset_eV": "The film's valence edge less the substrate's.", "conduction_offset_eV": "The film's conduction edge less the substrate's.", "work_of_separation_J_per_m2": "The energy to part the interface into two relaxed slabs, with the film still strained.", "shortest_distance_across_A": "The shortest distance between an atom of the substrate and one of the film.", "interface_dipole_eV": "How far joining raises the film's levels against the substrate's, from where a common vacuum level puts them."}, "search": ["the learned potential PET-MAD, with D3's dispersion, relaxed 32 placings, and has a work of separation of 0.34 J/m² for this one", "GaGeTe ends, before relaxing and in one cell of its face, in Te, Ga at 1.3 Å", "SrMg₂As₂ ends, before relaxing and in one cell of its face, in Mg, As at 0.8 Å, Sr at 2.7 Å"], "other_endings": [], "bonding": "shortest distance across 3.10 Å (Mg–Te, the film's atom first); contacts within 1.17 times their covalent radii and 0.7 Å of both atoms' shortest: Mg–Te 0.8 per nm² at 3.10 Å", "structure": {"cell_A": [[12.162, 0.0, 0.0], [-6.081, 10.532, 0.0], [0.0, 0.0, 56.0]], "symbols": "Te Ga Ge Ge Ga Te Te Ga Ge Ge Ga Te Te Ga Ge Ge Ga Te Te Ga Ge Ge Ga Te Te Ga Ge Ge Ga Te Te Ga Ge Ge Ga Te Te Ga Ge Ge Ga Te Te Ga Ge Ge Ga Te Te Ga Ge Ge Ga Te Te Ga Ge Ge Ga Te Te Ga Ge Ge Ga Te Te Ga Ge Ge Ga Te Te Ga Ge Ge Ga Te Te Ga Ge Ge Ga Te Te Ga Ge Ge Ga Te Te Ga Ge Ge Ga Te Te Ga Ge Ge Ga Te Te Ga Ge Ge Ga Te Mg As Sr As Mg Mg As Sr As Mg Mg As Sr As Mg Mg As Sr As Mg Mg As Sr As Mg Mg As Sr As Mg Mg As Sr As Mg Mg As Sr As Mg Mg As Sr As Mg Mg As Sr As Mg Mg As Sr As Mg Mg As Sr As Mg Mg As Sr As Mg Mg As Sr As Mg Mg As Sr As Mg Mg As Sr As Mg Mg As Sr As Mg Mg As Sr As Mg Mg As Sr As Mg Mg As Sr As Mg Mg As Sr As Mg", "substrate_atoms": 108, "positions_from_the_learned_potential_A": [[0.01, 0.0, 6.79], [2.03, 1.17, 8.05], [2.03, 1.17, 10.47], [0.0, 2.34, 11.28], [-0.0, 2.34, 13.7], [2.03, 3.51, 14.96], [0.0, 2.34, 18.53], [-2.03, 3.51, 19.79], [2.03, 3.51, 22.21], [2.02, 1.17, 23.03], [2.0, 1.16, 25.45], [-0.01, 2.4, 26.74], [-2.02, 3.51, 6.79], [0.01, 4.68, 8.05], [0.0, 4.68, 10.47], [-2.03, 5.85, 11.28], [-2.03, 5.85, 13.7], [-0.0, 7.02, 14.96], [-2.03, 5.85, 18.53], [8.11, 7.02, 19.79], [-0.0, 7.02, 22.21], [-0.01, 4.69, 23.0], [-0.02, 4.71, 25.42], [-2.05, 5.91, 26.74], [-4.05, 7.02, 6.79], [-2.02, 8.19, 8.05], [-2.03, 8.19, 10.47], [-4.05, 9.36, 11.28], [-4.05, 9.36, 13.7], [-2.03, 10.53, 14.96], [-4.05, 9.36, 18.53], [-0.0, 0.0, 19.79], [-2.03, 10.53, 22.21], [-2.02, 8.2, 23.02], [-2.03, 8.23, 25.45], [-4.06, 9.36, 26.76], [4.06, 0.0, 6.79], [6.09, 1.17, 8.05], [6.08, 1.17, 10.47], [4.05, 2.34, 11.28], [4.05, 2.34, 13.7], [6.08, 3.51, 14.96], [4.05, 2.34, 18.53], [2.03, 3.51, 19.79], [6.08, 3.51, 22.21], [6.08, 1.17, 23.03], [6.07, 1.16, 25.47], [4.02, 2.29, 26.74], [2.03, 3.51, 6.79], [4.06, 4.68, 8.05], [4.05, 4.68, 10.47], [2.03, 5.85, 11.28], [2.03, 5.85, 13.7], [4.05, 7.02, 14.96], [2.03, 5.85, 18.53], [-0.0, 7.02, 19.79], [4.05, 7.02, 22.21], [4.05, 4.67, 23.01], [4.03, 4.66, 25.42], [2.02, 5.86, 26.67], [0.01, 7.02, 6.79], [2.03, 8.19, 8.05], [2.03, 8.19, 10.47], [0.0, 9.36, 11.28], [-0.0, 9.36, 13.7], [2.03, 10.53, 14.96], [0.0, 9.36, 18.53], [-2.03, 10.53, 19.79], [2.03, 10.53, 22.21], [2.04, 8.2, 23.0], [2.06, 8.2, 25.42], [0.05, 9.34, 26.73], [8.12, 0.0, 6.79], [10.14, 1.17, 8.05], [10.14, 1.17, 10.47], [8.11, 2.34, 11.28], [8.11, 2.34, 13.7], [10.13, 3.51, 14.96], [8.11, 2.34, 18.53], [6.08, 3.51, 19.79], [10.13, 3.51, 22.21], [10.14, 1.17, 23.03], [10.16, 1.17, 25.47], [8.11, 2.34, 26.73], [6.09, 3.51, 6.79], [8.11, 4.68, 8.05], [8.11, 4.68, 10.47], [6.08, 5.85, 11.28], [6.08, 5.85, 13.7], [8.11, 7.02, 14.96], [6.08, 5.85, 18.53], [4.05, 7.02, 19.79], [8.11, 7.02, 22.21], [8.1, 4.68, 23.04], [8.1, 4.7, 25.48], [6.03, 5.82, 26.74], [4.06, 7.02, 6.79], [6.09, 8.19, 8.05], [6.08, 8.19, 10.47], [4.05, 9.36, 11.28], [4.05, 9.36, 13.7], [6.08, 10.53, 14.96], [4.05, 9.36, 18.53], [2.03, 10.53, 19.79], [6.08, 10.53, 22.21], [6.08, 8.18, 23.03], [6.1, 8.18, 25.45], [4.11, 9.35, 26.73], [6.45, 7.35, 49.21], [-3.11, 6.85, 48.7], [-3.97, 9.36, 46.75], [6.45, 7.35, 44.89], [-3.1, 6.85, 44.11], [6.45, 7.35, 42.22], [-3.1, 6.85, 41.44], [-3.97, 9.36, 39.56], [6.45, 7.35, 37.68], [-3.1, 6.85, 36.9], [6.45, 7.35, 35.01], [-3.1, 6.85, 34.24], [-3.97, 9.36, 32.36], [6.46, 7.37, 30.47], [-3.07, 6.83, 29.81], [2.11, 5.84, 49.21], [4.71, 5.34, 48.7], [3.84, 7.86, 46.75], [2.11, 5.85, 44.89], [4.72, 5.35, 44.11], [2.11, 5.85, 42.22], [4.72, 5.35, 41.44], [3.85, 7.85, 39.56], [2.11, 5.85, 37.68], [4.72, 5.35, 36.9], [2.11, 5.85, 35.01], [4.72, 5.35, 34.24], [3.84, 7.85, 32.37], [2.1, 5.85, 30.52], [4.75, 5.38, 29.83], [5.58, 2.83, 49.21], [8.19, 2.33, 48.7], [7.32, 4.85, 46.75], [5.58, 2.84, 44.89], [8.19, 2.34, 44.11], [5.58, 2.84, 42.22], [8.19, 2.34, 41.44], [7.32, 4.85, 39.56], [5.58, 2.84, 37.68], [8.19, 2.34, 36.9], [5.58, 2.84, 35.01], [8.19, 2.34, 34.25], [7.33, 4.85, 32.36], [5.59, 2.87, 30.49], [8.17, 2.34, 29.8], [-2.24, 4.34, 49.21], [0.37, 3.84, 48.7], [-0.5, 6.35, 46.75], [-2.23, 4.34, 44.89], [0.37, 3.84, 44.11], [-2.23, 4.34, 42.22], [0.37, 3.84, 41.44], [-0.5, 6.35, 39.56], [-2.23, 4.34, 37.68], [0.37, 3.84, 36.9], [-2.23, 4.34, 35.01], [0.37, 3.84, 34.24], [-0.5, 6.35, 32.37], [-2.23, 4.32, 30.49], [0.36, 3.8, 29.85], [1.24, 1.33, 49.21], [3.84, 0.83, 48.7], [2.97, 3.34, 46.75], [1.24, 1.33, 44.89], [3.85, 0.83, 44.11], [1.24, 1.34, 42.22], [3.85, 0.83, 41.44], [2.98, 3.34, 39.56], [1.24, 1.33, 37.68], [3.85, 0.83, 36.9], [1.24, 1.34, 35.01], [3.85, 0.83, 34.24], [2.98, 3.35, 32.36], [1.24, 1.31, 30.47], [3.84, 0.88, 29.81], [-1.37, 8.85, 49.21], [1.24, 8.35, 48.7], [6.45, 0.33, 46.75], [-1.36, 8.86, 44.89], [1.24, 8.36, 44.11], [-1.36, 8.86, 42.22], [1.24, 8.36, 41.44], [6.45, 0.33, 39.56], [-1.36, 8.86, 37.68], [1.24, 8.36, 36.9], [-1.36, 8.86, 35.01], [1.24, 8.36, 34.24], [6.44, 0.35, 32.36], [-1.4, 8.87, 30.47], [1.19, 8.37, 29.86], [2.97, 10.36, 49.21], [5.58, 9.86, 48.7], [10.79, 1.84, 46.75], [2.98, 10.36, 44.89], [5.58, 9.86, 44.11], [2.98, 10.36, 42.22], [5.58, 9.86, 41.44], [10.8, 1.84, 39.56], [2.98, 10.36, 37.68], [5.58, 9.86, 36.9], [2.98, 10.36, 35.01], [5.58, 9.86, 34.24], [10.78, 1.83, 32.36], [2.94, 10.36, 30.49], [5.54, 9.85, 29.82]], "relaxed_positions_A": [[0.01, 0.0, 6.79], [2.03, 1.17, 8.05], [2.03, 1.17, 10.47], [0.0, 2.34, 11.28], [0.0, 2.34, 13.7], [2.03, 3.51, 14.96], [0.0, 2.34, 18.53], [-2.03, 3.51, 19.79], [2.03, 3.51, 22.21], [2.02, 1.17, 23.02], [2.01, 1.16, 25.45], [-0.0, 2.39, 26.72], [-2.02, 3.51, 6.79], [0.01, 4.68, 8.05], [0.0, 4.68, 10.47], [-2.03, 5.85, 11.28], [-2.03, 5.85, 13.7], [0.0, 7.02, 14.96], [-2.03, 5.85, 18.53], [8.11, 7.02, 19.79], [0.0, 7.02, 22.21], [-0.01, 4.69, 23.0], [-0.02, 4.7, 25.42], [-2.05, 5.9, 26.72], [-4.05, 7.02, 6.79], [-2.02, 8.19, 8.05], [-2.03, 8.19, 10.47], [-4.05, 9.36, 11.28], [-4.05, 9.36, 13.7], [-2.03, 10.53, 14.96], [-4.05, 9.36, 18.53], [0.0, 0.0, 19.79], [-2.03, 10.53, 22.21], [-2.03, 8.2, 23.02], [-2.03, 8.22, 25.44], [-4.06, 9.36, 26.74], [4.06, 0.0, 6.79], [6.09, 1.17, 8.05], [6.08, 1.17, 10.47], [4.05, 2.34, 11.28], [4.05, 2.34, 13.7], [6.08, 3.51, 14.96], [4.05, 2.34, 18.53], [2.03, 3.51, 19.79], [6.08, 3.51, 22.21], [6.08, 1.17, 23.02], [6.06, 1.16, 25.46], [4.02, 2.31, 26.72], [2.03, 3.51, 6.79], [4.06, 4.68, 8.05], [4.05, 4.68, 10.47], [2.03, 5.85, 11.28], [2.03, 5.85, 13.7], [4.05, 7.02, 14.96], [2.03, 5.85, 18.53], [0.0, 7.02, 19.79], [4.05, 7.02, 22.21], [4.05, 4.67, 23.0], [4.04, 4.66, 25.42], [2.02, 5.86, 26.64], [0.01, 7.02, 6.79], [2.03, 8.19, 8.05], [2.03, 8.19, 10.47], [0.0, 9.36, 11.28], [0.0, 9.36, 13.7], [2.03, 10.53, 14.96], [0.0, 9.36, 18.53], [-2.03, 10.53, 19.79], [2.03, 10.53, 22.21], [2.03, 8.2, 22.99], [2.04, 8.2, 25.41], [0.04, 9.35, 26.71], [8.12, 0.0, 6.79], [10.14, 1.17, 8.05], [10.14, 1.17, 10.47], [8.11, 2.34, 11.28], [8.11, 2.34, 13.7], [10.13, 3.51, 14.96], [8.11, 2.34, 18.53], [6.08, 3.51, 19.79], [10.13, 3.51, 22.21], [10.13, 1.17, 23.02], [10.15, 1.17, 25.46], [8.11, 2.34, 26.71], [6.09, 3.51, 6.79], [8.11, 4.68, 8.05], [8.11, 4.68, 10.47], [6.08, 5.85, 11.28], [6.08, 5.85, 13.7], [8.11, 7.02, 14.96], [6.08, 5.85, 18.53], [4.05, 7.02, 19.79], [8.11, 7.02, 22.21], [8.11, 4.68, 23.03], [8.1, 4.7, 25.46], [6.04, 5.83, 26.72], [4.06, 7.02, 6.79], [6.09, 8.19, 8.05], [6.08, 8.19, 10.47], [4.05, 9.36, 11.28], [4.05, 9.36, 13.7], [6.08, 10.53, 14.96], [4.05, 9.36, 18.53], [2.03, 10.53, 19.79], [6.08, 10.53, 22.21], [6.08, 8.19, 23.02], [6.1, 8.19, 25.44], [4.09, 9.35, 26.71], [6.44, 7.35, 49.24], [-3.11, 6.85, 48.73], [-3.98, 9.36, 46.77], [6.45, 7.35, 44.92], [-3.11, 6.85, 44.14], [6.45, 7.35, 42.25], [-3.11, 6.85, 41.47], [-3.98, 9.36, 39.59], [6.45, 7.35, 37.71], [-3.11, 6.85, 36.93], [6.45, 7.35, 35.04], [-3.11, 6.85, 34.26], [-3.98, 9.36, 32.39], [6.47, 7.37, 30.43], [-3.08, 6.84, 29.85], [2.1, 5.84, 49.24], [4.71, 5.34, 48.73], [3.84, 7.86, 46.77], [2.1, 5.85, 44.92], [4.71, 5.35, 44.14], [2.1, 5.85, 42.25], [4.71, 5.35, 41.47], [3.84, 7.86, 39.59], [2.1, 5.85, 37.71], [4.71, 5.35, 36.93], [2.1, 5.85, 35.04], [4.71, 5.35, 34.26], [3.84, 7.86, 32.39], [2.11, 5.85, 30.47], [4.74, 5.36, 29.88], [5.57, 2.84, 49.24], [8.18, 2.33, 48.73], [7.31, 4.85, 46.77], [5.58, 2.84, 44.92], [8.18, 2.34, 44.14], [5.58, 2.84, 42.25], [8.18, 2.34, 41.47], [7.32, 4.85, 39.59], [5.58, 2.84, 37.71], [8.18, 2.34, 36.93], [5.58, 2.84, 35.04], [8.18, 2.34, 34.26], [7.33, 4.84, 32.38], [5.59, 2.86, 30.44], [8.18, 2.34, 29.81], [-2.24, 4.34, 49.24], [0.36, 3.84, 48.73], [-0.51, 6.35, 46.77], [-2.24, 4.34, 44.92], [0.37, 3.84, 44.14], [-2.24, 4.34, 42.25], [0.37, 3.84, 41.47], [-0.5, 6.35, 39.59], [-2.24, 4.34, 37.71], [0.37, 3.84, 36.93], [-2.24, 4.34, 35.04], [0.37, 3.84, 34.25], [-0.5, 6.35, 32.39], [-2.23, 4.32, 30.44], [0.37, 3.81, 29.89], [1.23, 1.33, 49.24], [3.84, 0.83, 48.73], [2.97, 3.34, 46.77], [1.24, 1.33, 44.92], [3.84, 0.83, 44.14], [1.24, 1.34, 42.25], [3.84, 0.83, 41.47], [2.97, 3.34, 39.59], [1.24, 1.33, 37.71], [3.84, 0.83, 36.93], [1.24, 1.34, 35.04], [3.84, 0.84, 34.26], [2.98, 3.34, 32.39], [1.24, 1.31, 30.44], [3.84, 0.86, 29.86], [-1.37, 8.85, 49.24], [1.23, 8.35, 48.73], [6.44, 0.34, 46.77], [-1.37, 8.86, 44.92], [1.23, 8.36, 44.14], [-1.37, 8.86, 42.25], [1.23, 8.36, 41.47], [6.45, 0.33, 39.59], [-1.37, 8.86, 37.71], [1.23, 8.36, 36.93], [-1.37, 8.86, 35.04], [1.23, 8.36, 34.25], [6.45, 0.35, 32.38], [-1.39, 8.87, 30.44], [1.21, 8.37, 29.9], [2.97, 10.36, 49.24], [5.58, 9.86, 48.73], [10.79, 1.84, 46.77], [2.97, 10.36, 44.92], [5.58, 9.86, 44.14], [2.97, 10.36, 42.25], [5.58, 9.86, 41.47], [10.79, 1.84, 39.59], [2.97, 10.36, 37.71], [5.58, 9.86, 36.93], [2.97, 10.36, 35.04], [5.58, 9.86, 34.26], [10.78, 1.83, 32.38], [2.95, 10.37, 30.45], [5.56, 9.85, 29.87]], "largest_force_eV_per_A": 0.013}, "run_times": ["structure search with the learned potential PET-MAD and D3 (213 atoms): 365 s on 16 vCPUs (AMD EPYC).", "r²SCAN+rVV10 potentials and edges of a bulk crystal in our DFT code, 2 runs (5 to 6 atoms): 5 s each on 16 vCPUs (AMD EPYC).", "HSE06 band edges of a bulk crystal in our DFT code, 2 runs (5 to 6 atoms): 12 to 15 s each on 16 vCPUs (AMD EPYC).", "r²SCAN+rVV10 relaxation of a slab in our DFT code, 3 runs (105 to 213 atoms): 85 to 1,253 s each on 16 vCPUs (Intel Xeon).", "r²SCAN+rVV10 single point of a slab in our DFT code, 3 runs (105 to 213 atoms): 82 to 439 s each on 16 vCPUs (Intel Xeon)."]}